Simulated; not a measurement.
{"material": "P6₃/mmc MoSe₂(0001) on Ibam SiS₂(010)", "family": "junctions of semiconductors and insulators", "design": {"substrate": "SiS2", "film": "MoSe2", "fit": 1}, "method": "One abrupt interface between two stoichiometric slabs in vacuum, at 0 K, with the film strained to the substrate. Indices are on the axes of each space group's standard setting. Each crystal was relaxed beforehand in r²SCAN+rVV10 in VASP. The learned potential PET-MAD ranked its faces and endings, and with D3 chose the arrangement, and but for magnetic metals and some other magnets set the film's thinning and inner displacements and each slab's far face, which DFT holds as they are. r²SCAN+rVV10 in our DFT code (PAW, 480 eV, dipole correction) relaxed up to 6 Å on each side of the interface, and the same atoms of each slab alone, for up to three pairs of endings. The values are those of the pair with the highest work of separation less the cost of its two cuts, which is the potential's less what the bare slabs gain in DFT. Band edges are those of the unstrained bulk crystals in HSE06, plus any spin–orbit shift from r²SCAN in VASP, lined up by the atoms' potentials in each slab's middle, and followed to the interface along any field there.", "check_against_measurements": {"summary": "The valence offsets were compared with published measurements on 103 pairs, whatever face was measured, and the conduction offsets on 40, many of them derived from measured gaps. They were 0.91 and 0.93 eV off (root mean square). Half of the valence offsets were within 0.38 eV, but 19 missed by over 1 eV, and the worst by 3.9 eV. Sorted afterwards, those with a face that is said to be made neutral by a partly filled plane, or with a warning of a field, did no better than predicting no change, and those with a gap of over 6 eV were about 1.2 eV off. The work and the dipole are unchecked. About a fifth of the library was added after this comparison: most of its magnets, ordered alloys and semimetals, every crystal of over 24 atoms, and those with Pr, Nd or a noble gas.", "properties": {"valence offset": {"bar": "missed, with a mean error in a change of 0.92 eV, against a bar of 0.35 and 1.76 for predicting no change", "least_change_taken_as_resolved": "0.95 eV"}, "conduction offset": {"bar": "missed, with a mean error in a change of 0.70 eV, against a bar of 0.35 and 1.42 for predicting no change", "least_change_taken_as_resolved": "0.95 eV"}}}, "known_limit": "Our DFT code often warns that a k-mesh, which is shifted off Γ, lacks the crystal's symmetry. For 107 bulk crystals with that warning, the HSE06 gaps were within 0.1 eV of VASP's. Its effect on the slabs is untested.", "warnings": ["Nothing tests how far the two crystals would react in time, or whether this interface could be grown. Other faces, endings or oxygen contents can give very different values."], "substrate": {"formula": "SiS2", "space_group": "Ibam", "lattice_lengths_A": [5.58, 9.494, 5.525], "face": "(010)", "cells_in_the_ending": 1, "outer_planes_before_relaxing": "S₂, Si₂ at 1.1 Å, S₂ at 2.3 Å", "on_the_relaxed_bare_face": "each element's outermost atom lies at a depth of 0.0 Å for S and 1.2 Å for Si", "hse06_gap_eV": 3.88, "r2scan_rvv10_gap_without_spin_orbit_coupling_eV": 3.13, "spin_orbit_coupling_included": false, "bare_ionisation_energy_eV": 6.88, "bare_electron_affinity_eV": 3.01}, "film": {"formula": "MoSe2", "space_group": "P6_3/mmc", "lattice_lengths_A": [3.31, 3.31, 13.126], "face": "(0001)", "cells_in_the_ending": 1, "outer_planes_before_relaxing": "Se, Mo at 1.7 Å", "on_the_relaxed_bare_face": "each element's outermost atom lies at a depth of 0.0 Å for Se and 1.7 Å for Mo", "note": "The lattice lengths are the unstrained crystal's, and the bare levels the strained film's.", "hse06_gap_eV": 1.4, "r2scan_rvv10_gap_without_spin_orbit_coupling_eV": 1.0, "spin_orbit_coupling_included": true, "bare_ionisation_energy_eV": 5.34, "bare_electron_affinity_eV": 3.94}, "fit": "10 cells of MoSe₂(0001) on 3 of SiS₂(010), with [1-100] along [100], in 92.5 Å² and 192 atoms; the film is strained by +0.1% and −2.7% in the plane and +0.9% along its normal", "values": {"valence_offset_eV": 1.64, "conduction_offset_eV": -0.83, "work_of_separation_J_per_m2": 0.21, "shortest_distance_across_A": 3.64, "interface_dipole_eV": 0.1, "alignment": "straddling (type I), with the lower conduction edge in MoSe₂ and the higher valence edge in MoSe₂"}, "standard_errors": {}, "definitions": {"valence_offset_eV": "The film's valence edge less the substrate's.", "conduction_offset_eV": "The film's conduction edge less the substrate's.", "work_of_separation_J_per_m2": "The energy to part the interface into two relaxed slabs, with the film still strained.", "shortest_distance_across_A": "The shortest distance between an atom of the substrate and one of the film.", "interface_dipole_eV": "How far joining raises the film's levels against the substrate's, from where a common vacuum level puts them."}, "search": ["the learned potential PET-MAD, with D3's dispersion, relaxed 32 placings, and has a work of separation of 0.25 J/m² for this one", "SiS₂ ends, before relaxing and in one cell of its face, in S₂, Si₂ at 1.1 Å, S₂ at 2.3 Å", "MoSe₂ ends, before relaxing and in one cell of its face, in Se, Mo at 1.7 Å"], "other_endings": [], "bonding": "shortest distance across 3.64 Å (Se–S, the film's atom first); contacts within 1.17 times their covalent radii and 0.7 Å of both atoms' shortest: none", "structure": {"cell_A": [[0.0, 5.58, 0.0], [-16.574, 0.0, 0.0], [0.0, 0.0, 57.6]], "symbols": "S S Si Si S S S S Si Si S S S S Si Si S S S S Si Si S S S S Si Si S S S S Si Si S S S S Si Si S S S S Si Si S S S S Si Si S S S S Si Si S S S S Si Si S S S S Si Si S S Se Mo Se Se Mo Se Se Mo Se Se Mo Se Se Mo Se Se Mo Se Se Mo Se Se Mo Se Se Mo Se Se Mo Se Se Mo Se Se Mo Se Se Mo Se Se Mo Se Se Mo Se Se Mo Se Se Mo Se Se Mo Se Se Mo Se Se Mo Se Se Mo Se Se Mo Se Se Mo Se Se Mo Se Se Mo Se Se Mo Se Se Mo Se Se Mo Se Se Mo Se Se Mo Se Se Mo Se Se Mo Se Se Mo Se Se Mo Se Se Mo Se Se Mo Se Se Mo Se Se Mo Se Se Mo Se Se Mo Se", "substrate_atoms": 72, "positions_from_the_learned_potential_A": [[-11.05, 3.94, 7.19], [-8.29, 1.65, 7.18], [-6.91, 2.79, 8.34], [-9.67, 2.79, 8.34], [-11.05, 1.63, 9.47], [-8.29, 3.95, 9.48], [-8.29, 1.17, 12.05], [-11.05, 4.41, 12.05], [-9.67, 5.58, 13.18], [-6.91, 5.58, 13.18], [-8.29, 4.41, 14.31], [-11.05, 1.17, 14.31], [-11.05, 3.96, 16.8], [-8.29, 1.62, 16.8], [-6.91, 2.79, 17.92], [-9.67, 2.79, 17.92], [-11.05, 1.62, 19.05], [-8.29, 3.96, 19.05], [-8.29, 1.18, 21.63], [-11.03, 4.4, 21.63], [-9.66, 0.0, 22.76], [-6.9, 0.01, 22.74], [-8.26, 4.45, 23.92], [-5.48, 1.15, 23.86], [-5.53, 3.94, 7.19], [-2.76, 1.65, 7.18], [-1.38, 2.79, 8.34], [-4.15, 2.79, 8.34], [-5.53, 1.63, 9.47], [-2.77, 3.95, 9.48], [-2.76, 1.17, 12.05], [-5.52, 4.41, 12.05], [-4.14, 5.58, 13.18], [-1.38, 5.58, 13.18], [-2.76, 4.41, 14.31], [-5.52, 1.17, 14.31], [-5.52, 3.96, 16.8], [-2.76, 1.62, 16.8], [-1.38, 2.79, 17.92], [-4.14, 2.79, 17.92], [-5.52, 1.62, 19.05], [-2.76, 3.96, 19.05], [-2.77, 1.15, 21.54], [-5.55, 4.41, 21.59], [-4.13, 5.56, 22.69], [-1.38, 5.58, 22.66], [-2.74, 4.39, 23.8], [-0.02, 1.19, 23.8], [-0.0, 3.94, 7.19], [-13.81, 1.65, 7.18], [-12.43, 2.79, 8.34], [-15.2, 2.79, 8.34], [-0.0, 1.63, 9.47], [-13.81, 3.95, 9.48], [-13.81, 1.17, 12.05], [-16.57, 4.41, 12.05], [-15.19, 5.58, 13.18], [-12.43, 5.58, 13.18], [-13.81, 4.41, 14.31], [-16.57, 1.17, 14.31], [-16.57, 3.96, 16.8], [-13.81, 1.62, 16.8], [-12.43, 2.79, 17.92], [-15.19, 2.79, 17.92], [-16.57, 1.62, 19.05], [-13.81, 3.96, 19.05], [-13.78, 1.17, 21.59], [-16.55, 4.42, 21.55], [-15.19, 0.01, 22.69], [-12.43, 5.57, 22.74], [-13.84, 4.42, 23.86], [-11.06, 1.12, 23.92], [-7.98, 4.68, 50.42], [-6.33, 0.02, 48.75], [-7.99, 4.68, 47.08], [-6.33, 0.04, 43.8], [-7.99, 4.7, 42.12], [-6.33, 0.03, 40.45], [-7.98, 4.69, 37.17], [-6.33, 0.02, 35.5], [-7.98, 4.69, 33.83], [-6.33, 0.05, 30.54], [-7.99, 4.7, 28.88], [-6.33, 0.04, 27.21], [-11.3, 4.68, 50.42], [-9.64, 0.02, 48.75], [-11.3, 4.68, 47.08], [-9.65, 0.04, 43.8], [-11.31, 4.7, 42.12], [-9.65, 0.03, 40.45], [-11.3, 4.69, 37.17], [-9.64, 0.02, 35.5], [-11.3, 4.69, 33.83], [-9.64, 0.05, 30.55], [-11.3, 4.71, 28.88], [-9.64, 0.05, 27.22], [-9.64, 1.89, 50.42], [-7.98, 2.81, 48.75], [-9.64, 1.89, 47.08], [-7.99, 2.82, 43.8], [-9.65, 1.91, 42.12], [-7.99, 2.82, 40.45], [-9.64, 1.9, 37.17], [-7.98, 2.81, 35.5], [-9.64, 1.9, 33.83], [-7.98, 2.83, 30.54], [-9.64, 1.92, 28.88], [-7.98, 2.83, 27.21], [-14.61, 4.68, 50.42], [-12.96, 0.02, 48.75], [-14.61, 4.68, 47.08], [-12.96, 0.04, 43.8], [-14.62, 4.7, 42.12], [-12.96, 0.03, 40.45], [-14.61, 4.69, 37.17], [-12.96, 0.02, 35.5], [-14.61, 4.69, 33.83], [-12.96, 0.05, 30.54], [-14.61, 4.71, 28.88], [-12.95, 0.05, 27.21], [-12.95, 1.89, 50.42], [-11.3, 2.81, 48.75], [-12.96, 1.89, 47.08], [-11.31, 2.82, 43.8], [-12.96, 1.91, 42.12], [-11.31, 2.82, 40.45], [-12.96, 1.9, 37.17], [-11.3, 2.81, 35.5], [-12.96, 1.9, 33.83], [-11.3, 2.84, 30.54], [-12.96, 1.92, 28.88], [-11.3, 2.85, 27.21], [-1.35, 4.68, 50.42], [-16.27, 0.02, 48.75], [-1.36, 4.68, 47.08], [-16.28, 0.04, 43.8], [-1.36, 4.7, 42.12], [-16.28, 0.03, 40.45], [-1.35, 4.69, 37.17], [-16.27, 0.02, 35.5], [-1.35, 4.69, 33.83], [-16.27, 0.05, 30.54], [-1.36, 4.71, 28.87], [-16.27, 0.04, 27.21], [-16.27, 1.89, 50.42], [-14.61, 2.81, 48.75], [-16.27, 1.89, 47.08], [-14.62, 2.82, 43.8], [-16.28, 1.91, 42.12], [-14.62, 2.82, 40.45], [-16.27, 1.9, 37.17], [-14.61, 2.81, 35.5], [-16.27, 1.9, 33.83], [-14.62, 2.84, 30.54], [-16.27, 1.92, 28.87], [-14.61, 2.84, 27.21], [-4.67, 4.68, 50.42], [-3.01, 0.02, 48.75], [-4.67, 4.68, 47.08], [-3.02, 0.04, 43.8], [-4.68, 4.7, 42.12], [-3.02, 0.03, 40.45], [-4.67, 4.69, 37.17], [-3.01, 0.02, 35.5], [-4.67, 4.69, 33.83], [-3.01, 0.05, 30.54], [-4.67, 4.71, 28.87], [-3.02, 0.06, 27.2], [-3.01, 1.89, 50.42], [-1.35, 2.81, 48.75], [-3.01, 1.89, 47.08], [-1.36, 2.82, 43.8], [-3.02, 1.91, 42.12], [-1.36, 2.82, 40.45], [-3.01, 1.9, 37.17], [-1.35, 2.81, 35.5], [-3.01, 1.9, 33.83], [-1.35, 2.84, 30.54], [-3.01, 1.92, 28.87], [-1.35, 2.84, 27.2], [-6.32, 1.89, 50.42], [-4.67, 2.81, 48.75], [-6.33, 1.89, 47.08], [-4.68, 2.82, 43.8], [-6.33, 1.91, 42.12], [-4.68, 2.82, 40.45], [-6.33, 1.9, 37.17], [-4.67, 2.81, 35.5], [-6.33, 1.9, 33.83], [-4.67, 2.84, 30.54], [-6.33, 1.92, 28.88], [-4.67, 2.84, 27.2]], "relaxed_positions_A": [[-11.05, 3.94, 7.19], [-8.29, 1.65, 7.18], [-6.91, 2.79, 8.34], [-9.67, 2.79, 8.34], [-11.05, 1.63, 9.47], [-8.29, 3.95, 9.48], [-8.29, 1.17, 12.05], [-11.05, 4.41, 12.05], [-9.67, 5.58, 13.18], [-6.91, 5.58, 13.18], [-8.29, 4.41, 14.31], [-11.05, 1.17, 14.31], [-11.05, 3.96, 16.8], [-8.29, 1.62, 16.8], [-6.91, 2.79, 17.92], [-9.67, 2.79, 17.92], [-11.05, 1.62, 19.05], [-8.29, 3.96, 19.05], [-8.3, 1.19, 21.62], [-11.03, 4.4, 21.62], [-9.66, 0.0, 22.76], [-6.9, 0.02, 22.73], [-8.26, 4.45, 23.9], [-5.48, 1.17, 23.83], [-5.53, 3.94, 7.19], [-2.76, 1.65, 7.18], [-1.38, 2.79, 8.34], [-4.15, 2.79, 8.34], [-5.53, 1.63, 9.47], [-2.77, 3.95, 9.48], [-2.76, 1.17, 12.05], [-5.52, 4.41, 12.05], [-4.14, 5.58, 13.18], [-1.38, 5.58, 13.18], [-2.76, 4.41, 14.31], [-5.52, 1.17, 14.31], [-5.52, 3.96, 16.8], [-2.76, 1.62, 16.8], [-1.38, 2.79, 17.92], [-4.14, 2.79, 17.92], [-5.52, 1.62, 19.05], [-2.76, 3.96, 19.05], [-2.77, 1.16, 21.52], [-5.55, 4.41, 21.57], [-4.14, 5.57, 22.67], [-1.38, 5.58, 22.64], [-2.74, 4.39, 23.77], [-0.01, 1.19, 23.77], [-0.0, 3.94, 7.19], [-13.81, 1.65, 7.18], [-12.43, 2.79, 8.34], [-15.2, 2.79, 8.34], [-0.0, 1.63, 9.47], [-13.81, 3.95, 9.48], [-13.81, 1.17, 12.05], [-16.57, 4.41, 12.05], [-15.19, 5.58, 13.18], [-12.43, 5.58, 13.18], [-13.81, 4.41, 14.31], [-16.57, 1.17, 14.31], [-16.57, 3.96, 16.8], [-13.81, 1.62, 16.8], [-12.43, 2.79, 17.92], [-15.19, 2.79, 17.92], [-16.57, 1.62, 19.05], [-13.81, 3.96, 19.05], [-13.77, 1.17, 21.57], [-16.55, 4.42, 21.53], [-15.19, 0.02, 22.67], [-12.43, 5.57, 22.73], [-13.84, 4.42, 23.84], [-11.06, 1.13, 23.9], [-7.98, 4.69, 50.36], [-6.33, 0.03, 48.69], [-7.99, 4.69, 47.03], [-6.33, 0.05, 43.74], [-7.99, 4.71, 42.07], [-6.33, 0.05, 40.39], [-7.98, 4.7, 37.12], [-6.33, 0.04, 35.44], [-7.99, 4.7, 33.77], [-6.33, 0.04, 30.55], [-7.99, 4.7, 28.89], [-6.34, 0.04, 27.22], [-11.3, 4.69, 50.36], [-9.64, 0.03, 48.69], [-11.3, 4.69, 47.03], [-9.65, 0.05, 43.74], [-11.31, 4.71, 42.07], [-9.65, 0.05, 40.39], [-11.3, 4.7, 37.12], [-9.64, 0.04, 35.44], [-11.3, 4.7, 33.77], [-9.64, 0.05, 30.56], [-11.3, 4.71, 28.89], [-9.64, 0.04, 27.22], [-9.64, 1.9, 50.36], [-7.99, 2.82, 48.69], [-9.64, 1.9, 47.03], [-7.99, 2.84, 43.74], [-9.65, 1.92, 42.07], [-7.99, 2.84, 40.39], [-9.64, 1.91, 37.12], [-7.99, 2.82, 35.44], [-9.64, 1.91, 33.77], [-7.98, 2.83, 30.55], [-9.64, 1.91, 28.89], [-7.99, 2.83, 27.21], [-14.61, 4.69, 50.36], [-12.96, 0.03, 48.69], [-14.62, 4.69, 47.03], [-12.96, 0.05, 43.74], [-14.62, 4.71, 42.07], [-12.96, 0.05, 40.39], [-14.61, 4.7, 37.12], [-12.96, 0.04, 35.44], [-14.61, 4.7, 33.77], [-12.96, 0.05, 30.56], [-14.61, 4.7, 28.88], [-12.95, 0.05, 27.22], [-12.96, 1.9, 50.36], [-11.3, 2.82, 48.69], [-12.96, 1.9, 47.03], [-11.31, 2.84, 43.74], [-12.96, 1.92, 42.07], [-11.31, 2.84, 40.39], [-12.96, 1.91, 37.12], [-11.3, 2.82, 35.44], [-12.96, 1.91, 33.77], [-11.3, 2.84, 30.56], [-12.96, 1.92, 28.88], [-11.3, 2.84, 27.22], [-1.35, 4.69, 50.36], [-16.27, 0.03, 48.69], [-1.36, 4.69, 47.03], [-16.28, 0.05, 43.74], [-1.36, 4.71, 42.07], [-16.28, 0.05, 40.39], [-1.36, 4.7, 37.12], [-16.27, 0.04, 35.44], [-1.36, 4.7, 33.77], [-16.27, 0.04, 30.55], [-1.36, 4.71, 28.87], [-16.27, 0.04, 27.21], [-16.27, 1.9, 50.36], [-14.61, 2.82, 48.69], [-16.27, 1.9, 47.03], [-14.62, 2.84, 43.74], [-16.28, 1.92, 42.07], [-14.62, 2.84, 40.39], [-16.27, 1.91, 37.12], [-14.61, 2.82, 35.44], [-16.27, 1.91, 33.77], [-14.62, 2.83, 30.55], [-16.27, 1.91, 28.87], [-14.61, 2.83, 27.21], [-4.67, 4.69, 50.36], [-3.01, 0.03, 48.69], [-4.67, 4.69, 47.03], [-3.02, 0.05, 43.74], [-4.68, 4.71, 42.07], [-3.02, 0.05, 40.39], [-4.67, 4.7, 37.12], [-3.01, 0.04, 35.44], [-4.67, 4.7, 33.77], [-3.01, 0.05, 30.55], [-4.67, 4.71, 28.88], [-3.02, 0.05, 27.21], [-3.01, 1.9, 50.36], [-1.36, 2.82, 48.69], [-3.01, 1.9, 47.03], [-1.36, 2.84, 43.74], [-3.02, 1.92, 42.07], [-1.36, 2.84, 40.39], [-3.01, 1.91, 37.12], [-1.36, 2.82, 35.44], [-3.01, 1.91, 33.77], [-1.35, 2.84, 30.55], [-3.01, 1.92, 28.88], [-1.36, 2.83, 27.2], [-6.33, 1.9, 50.36], [-4.67, 2.82, 48.69], [-6.33, 1.9, 47.03], [-4.68, 2.84, 43.74], [-6.33, 1.92, 42.07], [-4.68, 2.84, 40.39], [-6.33, 1.91, 37.12], [-4.67, 2.82, 35.44], [-6.33, 1.91, 33.77], [-4.67, 2.84, 30.55], [-6.33, 1.91, 28.88], [-4.67, 2.84, 27.21]], "largest_force_eV_per_A": 0.023}, "run_times": ["structure search with the learned potential PET-MAD and D3 (192 atoms): 239 s on 16 vCPUs (Intel Xeon).", "r²SCAN+rVV10 potentials and edges of a bulk crystal in our DFT code, 2 runs (6 atoms): 4 to 5 s each on 16 vCPUs (AMD EPYC).", "HSE06 band edges of a bulk crystal in our DFT code, 2 runs (6 atoms): 7 to 9 s each on 16 vCPUs (AMD EPYC).", "r²SCAN+rVV10 relaxation of a slab in our DFT code, 3 runs (72 to 192 atoms): 75 to 537 s each on 16 vCPUs (AMD EPYC, Intel Xeon).", "r²SCAN+rVV10 single point of a slab in our DFT code, 3 runs (72 to 192 atoms): 73 to 279 s each on 16 vCPUs (AMD EPYC, Intel Xeon)."]}